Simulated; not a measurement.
{"series": "The size of Zn on a site of Ga in crystals with a gap, at the charge +1", "what_changes": "the host", "about": "These values are gathered from the members' own records, and the series may have further members that aren't given here. A pair of members is compared in the methods that have both. The methods disagree on it if two put it in opposite orders, each by more than any stated margin, and it's otherwise too close to tell if one is within that margin. Signs are counted likewise. A percentage is null where the mean size is within the margin. Agreement between methods doesn't show that they're right.", "quantities": [{"quantity": "the relaxation volume with the Fermi level tied to the conduction band's edge, in Å³", "methods_and_checks": ["Plane-wave PAW DFT, from supercells' stresses, with each method on its own lattice. Against measurements, and as a share of their mean size, HSE06 missed the volumes of 12 dopants in Si, Ge, GaAs and diamond by 20% on average, the pressure shifts of 16 levels in Si, Ge, GaAs and InP by 19%, and the traceless dipoles of 6 defects in Si and diamond by 26%, with every clear sign right. Most of those levels' shifts are largely the band's own. No other host was checked, and so no oxide or nitride."], "members": [{"member": "crystalline InGaZnO4 with Ga and Zn ordered"}, {"member": "β-Ga2O3", "HSE06": 13.5, "DD-r²SCAN": 13.2, "r²SCAN": 11.8, "HSEsol": 12.9}]}]}